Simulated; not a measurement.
{"property": "local vibrational modes of a defect", "host": "zinc-blende GaAs", "formula": "GaAs", "defect": "C on a site of As paired with a vacancy of As", "symbol": "C_As–v_As", "charge": "+2", "space_group_of_the_host": "F-43m", "series": ["Local modes of C on a site of As paired with another defect, in zinc-blende GaAs", "Local modes of C_As–v_As in zinc-blende GaAs, by charge", "Local modes of C_As–v_As(+2) across hosts"], "method": "Every value is calculated by DFT, and not measured, in the plane-wave PAW program VASP 6.6.1, and is in the meta-GGA r²SCAN unless it's under another method's name. The cell has 64 sites, on the lattice of r²SCAN in our DFT code, with a shifted 2×2×2 k-mesh, a cutoff of 500 eV and the PAW files As_GW, C_GW_new and Ga_d_GW. Its charge has a uniform background, and its forces no correction for that. Each run began with a rough one in PBEsol, from neutral atoms, whose mismatch in charge can set off a BRMIX warning there. The form and spin that it starts from were the lowest at this charge in HSE06, in a search of many sites, shapes and spins in our DFT code, on an earlier build, in which this charge is stable for some Fermi levels. That leaves out states whose carrier spreads into the host's bands. Such a search misses a lower form in about 4% of cases. r²SCAN relaxed that start, and moved the light atom (C#1) by ±0.02 Å along three axes. The other force constants began as the perfect supercell's in r²SCAN, with guessed springs for new bonds. Those that a local mode needs were then calculated, by further moves along it, until at least 95% of it lay along calculated moves. That analysis is by our own code. To compare methods, r²SCAN, the screened hybrid HSE06 and the GGAs PBEsol and RPBE were each set to relax the defect in a cell of 64 sites with one k-point, and to move it there along the highest of those modes, up to three (only the highest of a degenerate set), allowing for a small change in their shape. All keep that one lattice. Each method's own would change its values. There is no dispersion term, spin–orbit coupling, temperature or zero-point expansion of the lattice.", "lab_check": "For modes of heavier atoms, r²SCAN passed a check against 45 measured lines in semiconductors, with none in an oxide. It found no mode for one. Its harmonic values of the rest were 2.0% off on average and 9% at worst, and its changes between defects in one host were 8% off, with the right sign in 269 of the 270 that were over 3%. HSE06 was about 2% off, and PBEsol and RPBE 3 to 4% too low. Over both H and heavier atoms, 45 isotope shifts were 4.6% off. Most of the measured lines were read in abstracts, reviews and tables, and no mode in a gap of the host's bands was among them.", "known_error": "No larger cell was tried in this host. In silicon, a cell of this size with this k-mesh mostly gave wavenumbers up to 3% lower than one of 216 sites, and another structure for H beside Pt or Ag. Harder PAW files at 950 eV changed 115 defects' modes by 0.5% on average and 7% at most. Moving every atom changed three defects' by at most 0.2%. A mode near a band's edge can count as local in one cell and not in another, and one can be missed if it's weakly localised, above all in a gap, or if it lies mostly on a displaced neighbour. Under 1,000 cm⁻¹ HSE06's values, which come from its forces, are now and then rough. ", "definitions": "A local mode here lies outside the perfect crystal's phonon bands (over 1% above their top, or in a gap and 2.5% clear of them), and has at least 30% of its kinetic energy on the light atoms and their neighbours. The defect's other atoms may have modes of their own, which are given apart, and only where they were calculated and lie over 2% above the bands. The point group is that of the atoms within about 3 Å of the defect, to 0.05 Å. Modes that it makes degenerate are given as one, at their mean, since the cell's shape and its k-points can split them, and can lower the point group too. Wavenumbers are harmonic unless they're called anharmonic, and are for each element's commonest isotope. Whether a mode shows in infrared absorption or Raman scattering isn't calculated. A light atom's force constants and own wavenumbers are with every other atom held, along its three principal axes, and aren't lines of a spectrum. Its quartiles are those of the wavenumbers among which its kinetic energy along that axis is shared once all atoms move. Inside the host's bands these are rough, since they rest mostly on the perfect crystal's force constants, and are no sharp lines. A small v is a vacancy.", "structure_in_r²SCAN": {"shape": "One C lies on a 4-fold site of As, with 4 Ga at 1.98 to 2.08 Å. A 4-fold site of As is empty, 4.09 Å from the C.", "point_group": "Cs", "atoms_Å": {"C#1": "0.000 0.000 0.000", "Ga#2": "-0.974 0.974 1.424", "Ga#3": "-1.215 -1.174 -1.165", "Ga#4": "1.173 1.215 -1.165", "Ga#5": "1.200 -1.200 1.204"}, "largest_force_left_eV/Å": 0.005}, "electrons_in_r²SCAN": {"net_spin_μB": 0, "least_gap_within_one_spin_at_the_k_point_eV": 1.12, "energies_of_other_net_spins_above_it_unrelaxed_with_64_sites_and_one_k_point_eV": {"2 μB": 1.07}}, "top_of_the_host's_phonon_bands_in_r²SCAN": "285 cm⁻¹, from the force constants of a perfect cell of 216 sites. Those lack the long-range field of the longest longitudinal optical waves, which may lie higher, or in a gap. Without that field a gap among the optical bands can also close, and a mode in it then isn't listed.", "local_modes": [{"r²SCAN_wavenumber_cm⁻¹": 629, "degeneracy": 1, "lies": "121% above the host's phonon bands", "motion": "It mainly stretches Ga#2–C#1.", "shares_of_its_kinetic_energy": {"C#1": 0.93, "Ga#2": 0.06}, "moves_for_a_longest_of_1": {"C#1": "0.31 -0.31 -0.90", "Ga#2": "-0.05 0.05 0.08"}, "changes_of_bonds_with_those_moves": {"C#1–Ga#2": 1.05, "C#1–Ga#3": -0.54, "C#1–Ga#4": -0.54, "C#1–Ga#5": 0.17}, "direction_of_C#1's_move": "26° from a ⟨100⟩ direction", "isotopes_in_r²SCAN": [{"change": "¹³C in place of ¹²C at C#1", "wavenumber_cm⁻¹": 606, "shift_cm⁻¹": -22.9}], "by_method_with_64_sites_and_one_k_point_cm⁻¹": {"r²SCAN": 637, "HSE06": 650, "PBEsol": 629, "RPBE": 632}, "methods'_range_as_%_of_their_mean": 3.4}, {"r²SCAN_wavenumber_cm⁻¹": 574, "degeneracy": 1, "lies": "101% above the host's phonon bands", "shares_of_its_kinetic_energy": {"C#1": 0.94, "Ga#3": 0.03, "Ga#4": 0.03}, "moves_for_a_longest_of_1": {"C#1": "-0.71 -0.71 0.00", "Ga#3": "0.05 0.05 0.03", "Ga#4": "0.05 0.05 -0.03"}, "changes_of_bonds_with_those_moves": {"C#1–Ga#3": -0.9, "C#1–Ga#4": 0.9}, "direction_of_C#1's_move": "0° from a ⟨110⟩ direction", "isotopes_in_r²SCAN": [{"change": "¹³C in place of ¹²C at C#1", "wavenumber_cm⁻¹": 553, "shift_cm⁻¹": -21.1}], "by_method_with_64_sites_and_one_k_point_cm⁻¹": {"r²SCAN": 579, "HSE06": 590, "PBEsol": 573, "RPBE": 584}, "methods'_range_as_%_of_their_mean": 2.9}, {"r²SCAN_wavenumber_cm⁻¹": 512, "degeneracy": 1, "lies": "79% above the host's phonon bands", "motion": "It mainly stretches Ga#5–C#1.", "shares_of_its_kinetic_energy": {"C#1": 0.93, "Ga#5": 0.04}, "moves_for_a_longest_of_1": {"C#1": "-0.63 0.63 -0.45", "Ga#5": "0.05 -0.05 0.04"}, "changes_of_bonds_with_those_moves": {"C#1–Ga#2": -0.35, "C#1–Ga#3": -0.29, "C#1–Ga#4": -0.3, "C#1–Ga#5": 1.08}, "direction_of_C#1's_move": "9° from a ⟨111⟩ direction", "isotopes_in_r²SCAN": [{"change": "¹³C in place of ¹²C at C#1", "wavenumber_cm⁻¹": 493, "shift_cm⁻¹": -18.7}], "by_method_with_64_sites_and_one_k_point_cm⁻¹": {"r²SCAN": 499, "HSE06": 509, "PBEsol": 490, "RPBE": 500}, "methods'_range_as_%_of_their_mean": 3.8}], "light_atoms_in_r²SCAN": [{"atom": "C#1", "neighbours_Å": {"Ga#2": 1.981, "Ga#3": 2.052, "Ga#4": 2.052, "Ga#5": 2.081}, "principal_axes": [{"axis": "-0.30 0.30 0.90", "force_constant_eV/Å²": 16.3, "own_wavenumber_cm⁻¹": 607, "quartiles_cm⁻¹": [630, 630, 630]}, {"axis": "0.71 0.71 0.00", "force_constant_eV/Å²": 13.7, "own_wavenumber_cm⁻¹": 557, "quartiles_cm⁻¹": [570, 570, 570]}, {"axis": "0.64 -0.64 0.43", "force_constant_eV/Å²": 10.8, "own_wavenumber_cm⁻¹": 495, "quartiles_cm⁻¹": [510, 510, 510]}]}], "bonds_by_method_with_64_sites_and_one_k_point_Å": {"mean from C#1 to Ga#2, Ga#3 and Ga#4": {"r²SCAN": 2.027, "HSE06": 2.02, "PBEsol": 2.018, "RPBE": 2.02}}, "host_crystal": {"primitive_cell_Å": ["2.8340 -2.8341 0.0000", "-2.8340 0.0000 -2.8340", "2.8340 2.8341 0.0000"], "supercell_matrices": {"64 sites": [[2, 4, 2], [2, 0, 2], [2, 0, -2]]}}, "run_times": ["r²SCAN relaxation, force constants and local modes, in VASP, in the small cell, on a 2×2×2 k-mesh (63 atoms): 3,210 s on 32 vCPUs (AMD EPYC).", "r²SCAN relaxation and displacements, in VASP, in the small cell (63 atoms): 1,567 s on 16 vCPUs (AMD EPYC).", "HSE06 relaxation and displacements, in VASP, in the small cell (63 atoms): 2,108 s on 32 vCPUs (AMD EPYC).", "PBEsol relaxation and displacements, in VASP, in the small cell (63 atoms): 392 s on 16 vCPUs (AMD EPYC).", "RPBE relaxation and displacements, in VASP, in the small cell (63 atoms): 587 s on 16 vCPUs (Intel Xeon).", "r²SCAN single point at another spin, in VASP, in the small cell (63 atoms): 124 s on 32 vCPUs (AMD EPYC)."]}